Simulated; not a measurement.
{"material": "Pa-3 MgTe₂(100) on P6₃mc GaN(10-10)", "family": "junctions of semiconductors and insulators", "design": {"substrate": "GaN", "film": "MgTe2", "fit": 1}, "method": "One abrupt interface between two stoichiometric slabs in vacuum, at 0 K, with the film strained to the substrate. Indices are on the axes of each space group's standard setting. Each crystal was relaxed beforehand in r²SCAN+rVV10 in VASP. The learned potential PET-MAD ranked its faces and endings, and with D3 chose the arrangement, and but for magnetic metals and some other magnets set the film's thinning and inner displacements and each slab's far face, which DFT holds as they are. r²SCAN+rVV10 in our DFT code (PAW, 480 eV, dipole correction) relaxed up to 6 Å on each side of the interface, and the same atoms of each slab alone, for up to three pairs of endings. The values are those of the pair with the highest work of separation less the cost of its two cuts, which is the potential's less what the bare slabs gain in DFT. Band edges are those of the unstrained bulk crystals in HSE06, plus any spin–orbit shift from r²SCAN in VASP, lined up by the atoms' potentials in each slab's middle, and followed to the interface along any field there.", "check_against_measurements": {"summary": "The valence offsets were compared with published measurements on 103 pairs, whatever face was measured, and the conduction offsets on 40, many of them derived from measured gaps. They were 0.91 and 0.93 eV off (root mean square). Half of the valence offsets were within 0.38 eV, but 19 missed by over 1 eV, and the worst by 3.9 eV. Sorted afterwards, those with a face that is said to be made neutral by a partly filled plane, or with a warning of a field, did no better than predicting no change, and those with a gap of over 6 eV were about 1.2 eV off. The work and the dipole are unchecked. About a fifth of the library was added after this comparison: most of its magnets, ordered alloys and semimetals, every crystal of over 24 atoms, and those with Pr, Nd or a noble gas.", "properties": {"valence offset": {"bar": "missed, with a mean error in a change of 0.92 eV, against a bar of 0.35 and 1.76 for predicting no change", "least_change_taken_as_resolved": "0.95 eV"}, "conduction offset": {"bar": "missed, with a mean error in a change of 0.70 eV, against a bar of 0.35 and 1.42 for predicting no change", "least_change_taken_as_resolved": "0.95 eV"}}}, "warnings": ["Nothing tests how far the two crystals would react in time, or whether this interface could be grown. Other faces, endings or oxygen contents can give very different values."], "substrate": {"formula": "GaN", "space_group": "P6_3mc", "lattice_lengths_A": [3.182, 3.182, 5.183], "face": "(10-10)", "cells_in_the_ending": 1, "outer_planes_before_relaxing": "GaN, GaN at 0.9 Å, GaN at 2.8 Å", "on_the_relaxed_bare_face": "each element's outermost atom lies at a depth of 0.0 Å for N and 0.2 Å for Ga", "hse06_gap_eV": 3.2, "r2scan_rvv10_gap_without_spin_orbit_coupling_eV": 2.32, "spin_orbit_coupling_included": true, "bare_ionisation_energy_eV": 6.54, "bare_electron_affinity_eV": 3.34}, "film": {"formula": "MgTe2", "space_group": "Pa-3", "lattice_lengths_A": [7.043, 7.043, 7.043], "face": "(100)", "cells_in_the_ending": 1, "outer_planes_before_relaxing": "Te₂, Mg₂ at 0.8 Å, Te₂ at 1.6 Å", "on_the_relaxed_bare_face": "each element's outermost atom lies at a depth of 0.0 Å for Te and 1.1 Å for Mg", "note": "The lattice lengths are the unstrained crystal's, and the bare levels the strained film's.", "hse06_gap_eV": 1.74, "r2scan_rvv10_gap_without_spin_orbit_coupling_eV": 1.33, "spin_orbit_coupling_included": true, "bare_ionisation_energy_eV": 5.49, "bare_electron_affinity_eV": 3.75}, "fit": "2 cells of MgTe₂(100) on 6 of GaN(10-10), with [01-1] along [1-210], in 99.0 Å² and 252 atoms; the film is strained by +4.1% and −4.2% in the plane and +0.1% along its normal", "values": {"valence_offset_eV": 1.64, "conduction_offset_eV": 0.18, "work_of_separation_J_per_m2": 1.35, "shortest_distance_across_A": 2.07, "interface_dipole_eV": 0.59, "alignment": "staggered (type II), with the lower conduction edge in GaN and the higher valence edge in MgTe₂"}, "standard_errors": {}, "definitions": {"valence_offset_eV": "The film's valence edge less the substrate's.", "conduction_offset_eV": "The film's conduction edge less the substrate's.", "work_of_separation_J_per_m2": "The energy to part the interface into two relaxed slabs, with the film still strained.", "shortest_distance_across_A": "The shortest distance between an atom of the substrate and one of the film.", "interface_dipole_eV": "How far joining raises the film's levels against the substrate's, from where a common vacuum level puts them."}, "search": ["the learned potential PET-MAD, with D3's dispersion, relaxed 32 placings, and has a work of separation of 1.37 J/m² for this one", "GaN ends, before relaxing and in one cell of its face, in GaN, GaN at 0.9 Å, GaN at 2.8 Å", "MgTe₂ ends, before relaxing and in one cell of its face, in Te₂, Mg₂ at 0.8 Å, Te₂ at 1.6 Å"], "other_endings": [], "bonding": "shortest distance across 2.07 Å (Mg–N, the film's atom first); contacts within 1.17 times their covalent radii and 0.7 Å of both atoms' shortest: Mg–N 4.0 per nm² at 2.07–2.09 Å, Te–Ga 5.1 per nm² at 2.64–2.76 Å", "structure": {"cell_A": [[9.547, 0.0, 0.0], [0.0, 10.366, 0.0], [0.0, 0.0, 56.0]], "symbols": "Ga N Ga N Ga N Ga N Ga N Ga N Ga N Ga N Ga N Ga N Ga N Ga N Ga N Ga N Ga N Ga N Ga N Ga N Ga N Ga N Ga N Ga N Ga N Ga N Ga N Ga N Ga N Ga N Ga N Ga N Ga N Ga N Ga N Ga N Ga N Ga N Ga N Ga N Ga N Ga N Ga N Ga N Ga N Ga N Ga N Ga N Ga N Ga N Ga N Ga N Ga N Ga N Ga N Ga N Ga N Ga N Ga N Ga N Ga N Ga N Ga N Ga N Ga N Ga N Ga N Ga N Ga N Ga N Ga N Ga N Ga N Ga N Ga N Ga N Ga N Ga N Ga N Ga N Ga N Ga N Ga N Ga N Ga N Ga N Te Te Mg Mg Te Te Te Te Mg Mg Te Te Te Te Mg Mg Te Te Te Te Mg Mg Te Te Te Te Mg Mg Te Te Te Te Mg Mg Te Te Te Te Mg Mg Te Te Te Te Mg Mg Te Te Te Te Mg Mg Te Te Te Te Mg Mg Te Te Te Te Mg Mg Te Te Te Te Mg Mg Te Te Te Te Mg Mg Te Te Te Te Mg Mg Te Te", "substrate_atoms": 168, "positions_from_the_learned_potential_A": [[3.18, 5.01, 7.11], [3.18, 3.22, 6.85], [1.59, 2.61, 7.65], [1.59, 0.66, 7.72], [1.59, 5.16, 9.62], [1.59, 3.22, 9.57], [0.0, 2.61, 10.48], [9.55, 0.65, 10.49], [3.18, 5.18, 12.33], [3.18, 3.23, 12.33], [1.59, 2.59, 13.24], [1.59, 0.64, 13.24], [1.59, 5.18, 15.08], [1.59, 3.23, 15.08], [0.0, 2.59, 16.0], [0.0, 0.64, 16.0], [3.18, 5.18, 17.84], [3.18, 3.23, 17.84], [1.59, 2.59, 18.76], [1.59, 0.64, 18.76], [1.59, 5.19, 20.58], [1.6, 3.24, 20.59], [0.02, 2.6, 21.48], [9.52, 0.65, 21.51], [3.2, 5.2, 23.28], [3.2, 3.25, 23.31], [1.64, 2.51, 24.2], [1.56, 0.6, 24.18], [3.18, 10.2, 7.11], [3.18, 8.41, 6.85], [1.59, 7.79, 7.65], [1.59, 5.84, 7.72], [1.59, 10.35, 9.62], [1.59, 8.41, 9.57], [0.0, 7.79, 10.48], [9.55, 5.83, 10.49], [3.18, 10.37, 12.33], [3.18, 8.41, 12.33], [1.59, 7.77, 13.24], [1.59, 5.82, 13.24], [1.59, 10.37, 15.08], [1.59, 8.41, 15.08], [0.0, 7.77, 16.0], [0.0, 5.82, 16.0], [3.18, 10.37, 17.84], [3.18, 8.41, 17.84], [1.59, 7.77, 18.76], [1.59, 5.82, 18.76], [1.58, 0.01, 20.59], [1.57, 8.42, 20.6], [9.52, 7.75, 21.47], [0.02, 5.81, 21.54], [3.18, 0.02, 23.32], [3.19, 8.44, 23.32], [1.56, 7.8, 24.14], [1.68, 5.89, 24.3], [6.36, 5.01, 7.11], [6.37, 3.22, 6.85], [4.78, 2.61, 7.65], [4.77, 0.66, 7.72], [4.77, 5.16, 9.62], [4.77, 3.22, 9.57], [3.18, 2.61, 10.48], [3.18, 0.65, 10.49], [6.36, 5.18, 12.33], [6.36, 3.23, 12.33], [4.77, 2.59, 13.24], [4.77, 0.64, 13.24], [4.77, 5.18, 15.08], [4.77, 3.23, 15.08], [3.18, 2.59, 16.0], [3.18, 0.64, 16.0], [6.36, 5.18, 17.84], [6.36, 3.23, 17.84], [4.77, 2.59, 18.76], [4.77, 0.64, 18.76], [4.8, 5.19, 20.59], [4.79, 3.24, 20.59], [3.2, 2.59, 21.47], [3.18, 0.64, 21.49], [6.4, 5.19, 23.38], [6.42, 3.23, 23.29], [4.81, 2.61, 24.16], [4.69, 0.7, 24.36], [6.36, 10.2, 7.11], [6.37, 8.41, 6.85], [4.78, 7.79, 7.65], [4.77, 5.84, 7.72], [4.77, 10.35, 9.62], [4.77, 8.41, 9.57], [3.18, 7.79, 10.48], [3.18, 5.83, 10.49], [6.36, 10.37, 12.33], [6.36, 8.41, 12.33], [4.77, 7.77, 13.24], [4.77, 5.82, 13.24], [4.77, 10.37, 15.08], [4.77, 8.41, 15.08], [3.18, 7.77, 16.0], [3.18, 5.82, 16.0], [6.36, 10.37, 17.84], [6.36, 8.41, 17.84], [4.77, 7.77, 18.76], [4.77, 5.82, 18.76], [4.78, 0.0, 20.59], [4.77, 8.42, 20.59], [3.18, 7.78, 21.47], [3.19, 5.83, 21.47], [6.29, 0.02, 23.46], [6.32, 8.42, 23.39], [4.73, 7.69, 24.2], [4.76, 5.79, 24.24], [9.55, 5.01, 7.11], [0.0, 3.22, 6.85], [7.96, 2.61, 7.65], [7.96, 0.66, 7.72], [7.96, 5.16, 9.62], [7.96, 3.22, 9.57], [6.37, 2.61, 10.48], [6.36, 0.65, 10.49], [9.55, 5.18, 12.33], [9.55, 3.23, 12.33], [7.96, 2.59, 13.24], [7.96, 0.64, 13.24], [7.96, 5.18, 15.08], [7.96, 3.23, 15.08], [6.36, 2.59, 16.0], [6.36, 0.64, 16.0], [9.55, 5.18, 17.84], [9.55, 3.23, 17.84], [7.96, 2.59, 18.76], [7.96, 0.64, 18.76], [7.97, 5.19, 20.6], [7.97, 3.24, 20.59], [6.37, 2.57, 21.45], [6.35, 0.62, 21.57], [0.08, 5.22, 23.43], [0.06, 3.25, 23.39], [7.99, 2.49, 24.02], [7.92, 0.64, 24.34], [9.55, 10.2, 7.11], [0.0, 8.41, 6.85], [7.96, 7.79, 7.65], [7.96, 5.84, 7.72], [7.96, 10.35, 9.62], [7.96, 8.41, 9.57], [6.37, 7.79, 10.48], [6.36, 5.83, 10.49], [9.55, 10.37, 12.33], [9.55, 8.41, 12.33], [7.96, 7.77, 13.24], [7.96, 5.82, 13.24], [7.96, 10.37, 15.08], [7.96, 8.41, 15.08], [6.36, 7.77, 16.0], [6.36, 5.82, 16.0], [9.55, 10.37, 17.84], [9.55, 8.41, 17.84], [7.96, 7.77, 18.76], [7.96, 5.82, 18.76], [7.93, 0.0, 20.6], [7.94, 8.41, 20.59], [6.35, 7.78, 21.5], [6.38, 5.83, 21.53], [9.5, 10.36, 23.35], [9.46, 8.4, 23.32], [7.91, 7.68, 24.19], [8.01, 5.77, 24.32], [4.38, 8.08, 48.99], [0.74, 6.89, 49.15], [3.32, 0.25, 47.96], [3.09, 5.6, 48.05], [1.92, 2.92, 47.51], [5.54, 4.02, 47.58], [3.25, 6.69, 45.47], [9.19, 5.56, 45.36], [5.62, 3.01, 44.74], [0.89, 2.94, 44.71], [3.22, 4.43, 43.87], [6.87, 5.55, 43.91], [4.48, 8.14, 41.94], [0.83, 7.02, 41.98], [3.22, 0.36, 41.17], [3.22, 5.55, 41.16], [1.97, 2.96, 40.38], [5.61, 4.08, 40.34], [3.24, 6.67, 38.46], [9.13, 5.55, 38.42], [5.62, 2.96, 37.63], [0.84, 2.96, 37.63], [3.22, 4.43, 36.82], [6.87, 5.55, 36.86], [4.48, 8.14, 34.89], [0.83, 7.02, 34.93], [3.22, 0.36, 34.12], [3.22, 5.55, 34.11], [1.97, 2.96, 33.33], [5.61, 4.08, 33.29], [3.24, 6.67, 31.4], [9.13, 5.55, 31.37], [5.57, 2.97, 30.61], [0.89, 2.91, 30.68], [3.18, 4.45, 29.74], [6.85, 5.51, 29.81], [4.51, 8.15, 26.89], [0.88, 6.99, 27.79], [3.92, 0.47, 26.3], [2.77, 5.7, 26.1], [2.17, 3.01, 26.73], [5.35, 4.11, 26.33], [9.15, 2.9, 48.99], [5.52, 1.71, 49.15], [8.09, 5.43, 47.96], [7.86, 0.42, 48.05], [6.7, 8.1, 47.51], [0.77, 9.21, 47.58], [8.02, 1.51, 45.47], [4.41, 0.37, 45.36], [0.84, 8.2, 44.74], [5.66, 8.13, 44.71], [8.0, 9.61, 43.87], [2.09, 0.37, 43.91], [9.25, 2.95, 41.94], [5.61, 1.84, 41.98], [8.0, 5.54, 41.17], [8.0, 0.36, 41.16], [6.75, 8.14, 40.38], [0.84, 9.26, 40.34], [8.01, 1.49, 38.46], [4.36, 0.37, 38.42], [0.85, 8.14, 37.63], [5.61, 8.15, 37.63], [8.0, 9.61, 36.82], [2.09, 0.37, 36.86], [9.25, 2.95, 34.89], [5.61, 1.84, 34.93], [8.0, 5.54, 34.12], [8.0, 0.36, 34.11], [6.75, 8.14, 33.33], [0.84, 9.26, 33.29], [8.01, 1.49, 31.4], [4.36, 0.37, 31.37], [0.83, 8.15, 30.53], [5.7, 8.1, 30.73], [7.96, 9.68, 29.68], [2.1, 0.33, 29.79], [9.03, 2.82, 27.42], [5.84, 1.78, 27.89], [8.1, 5.33, 26.37], [8.08, 0.37, 26.4], [7.32, 8.0, 26.87], [1.28, 9.46, 26.2]], "relaxed_positions_A": [[3.18, 5.01, 7.11], [3.18, 3.22, 6.85], [1.59, 2.61, 7.65], [1.59, 0.66, 7.72], [1.59, 5.16, 9.62], [1.59, 3.22, 9.57], [0.0, 2.61, 10.48], [9.55, 0.65, 10.49], [3.18, 5.18, 12.33], [3.18, 3.23, 12.33], [1.59, 2.59, 13.24], [1.59, 0.64, 13.24], [1.59, 5.18, 15.08], [1.59, 3.23, 15.08], [0.0, 2.59, 16.0], [0.0, 0.64, 16.0], [3.18, 5.18, 17.84], [3.18, 3.23, 17.84], [1.59, 2.59, 18.76], [1.59, 0.64, 18.76], [1.59, 5.19, 20.59], [1.6, 3.23, 20.59], [0.02, 2.59, 21.5], [9.52, 0.65, 21.5], [3.2, 5.2, 23.29], [3.2, 3.24, 23.3], [1.65, 2.51, 24.21], [1.56, 0.6, 24.17], [3.18, 10.2, 7.11], [3.18, 8.41, 6.85], [1.59, 7.79, 7.65], [1.59, 5.84, 7.72], [1.59, 10.35, 9.62], [1.59, 8.41, 9.57], [0.0, 7.79, 10.48], [9.55, 5.83, 10.49], [3.18, 10.37, 12.33], [3.18, 8.41, 12.33], [1.59, 7.77, 13.24], [1.59, 5.82, 13.24], [1.59, 10.37, 15.08], [1.59, 8.41, 15.08], [0.0, 7.77, 16.0], [0.0, 5.82, 16.0], [3.18, 10.37, 17.84], [3.18, 8.41, 17.84], [1.59, 7.77, 18.76], [1.59, 5.82, 18.76], [1.57, 0.0, 20.59], [1.57, 8.42, 20.6], [9.52, 7.75, 21.48], [0.02, 5.81, 21.54], [3.18, 0.02, 23.32], [3.18, 8.44, 23.31], [1.55, 7.81, 24.15], [1.68, 5.91, 24.29], [6.36, 5.01, 7.11], [6.37, 3.22, 6.85], [4.78, 2.61, 7.65], [4.77, 0.66, 7.72], [4.77, 5.16, 9.62], [4.77, 3.22, 9.57], [3.18, 2.61, 10.48], [3.18, 0.65, 10.49], [6.36, 5.18, 12.33], [6.36, 3.23, 12.33], [4.77, 2.59, 13.24], [4.77, 0.64, 13.24], [4.77, 5.18, 15.08], [4.77, 3.23, 15.08], [3.18, 2.59, 16.0], [3.18, 0.64, 16.0], [6.36, 5.18, 17.84], [6.36, 3.23, 17.84], [4.77, 2.59, 18.76], [4.77, 0.64, 18.76], [4.79, 5.19, 20.59], [4.79, 3.23, 20.59], [3.2, 2.59, 21.47], [3.18, 0.64, 21.48], [6.39, 5.19, 23.38], [6.43, 3.23, 23.3], [4.81, 2.61, 24.17], [4.69, 0.7, 24.34], [6.36, 10.2, 7.11], [6.37, 8.41, 6.85], [4.78, 7.79, 7.65], [4.77, 5.84, 7.72], [4.77, 10.35, 9.62], [4.77, 8.41, 9.57], [3.18, 7.79, 10.48], [3.18, 5.83, 10.49], [6.36, 10.37, 12.33], [6.36, 8.41, 12.33], [4.77, 7.77, 13.24], [4.77, 5.82, 13.24], [4.77, 10.37, 15.08], [4.77, 8.41, 15.08], [3.18, 7.77, 16.0], [3.18, 5.82, 16.0], [6.36, 10.37, 17.84], [6.36, 8.41, 17.84], [4.77, 7.77, 18.76], [4.77, 5.82, 18.76], [4.77, -0.0, 20.59], [4.77, 8.42, 20.59], [3.18, 7.77, 21.48], [3.19, 5.83, 21.46], [6.3, 0.02, 23.46], [6.31, 8.42, 23.38], [4.73, 7.68, 24.21], [4.76, 5.79, 24.22], [9.55, 5.01, 7.11], [0.0, 3.22, 6.85], [7.96, 2.61, 7.65], [7.96, 0.66, 7.72], [7.96, 5.16, 9.62], [7.96, 3.22, 9.57], [6.37, 2.61, 10.48], [6.36, 0.65, 10.49], [9.55, 5.18, 12.33], [9.55, 3.23, 12.33], [7.96, 2.59, 13.24], [7.96, 0.64, 13.24], [7.96, 5.18, 15.08], [7.96, 3.23, 15.08], [6.36, 2.59, 16.0], [6.36, 0.64, 16.0], [9.55, 5.18, 17.84], [9.55, 3.23, 17.84], [7.96, 2.59, 18.76], [7.96, 0.64, 18.76], [7.97, 5.19, 20.61], [7.98, 3.23, 20.59], [6.38, 2.57, 21.47], [6.35, 0.62, 21.56], [0.07, 5.21, 23.43], [0.06, 3.25, 23.38], [8.01, 2.52, 24.12], [7.92, 0.64, 24.32], [9.55, 10.2, 7.11], [0.0, 8.41, 6.85], [7.96, 7.79, 7.65], [7.96, 5.84, 7.72], [7.96, 10.35, 9.62], [7.96, 8.41, 9.57], [6.37, 7.79, 10.48], [6.36, 5.83, 10.49], [9.55, 10.37, 12.33], [9.55, 8.41, 12.33], [7.96, 7.77, 13.24], [7.96, 5.82, 13.24], [7.96, 10.37, 15.08], [7.96, 8.41, 15.08], [6.36, 7.77, 16.0], [6.36, 5.82, 16.0], [9.55, 10.37, 17.84], [9.55, 8.41, 17.84], [7.96, 7.77, 18.76], [7.96, 5.82, 18.76], [7.93, 0.0, 20.6], [7.93, 8.41, 20.59], [6.35, 7.78, 21.51], [6.38, 5.83, 21.52], [9.49, 10.36, 23.35], [9.45, 8.41, 23.31], [7.9, 7.69, 24.2], [8.0, 5.78, 24.3], [4.42, 8.12, 49.09], [0.79, 6.93, 49.25], [3.37, 0.29, 48.06], [3.14, 5.64, 48.14], [1.97, 2.96, 47.61], [5.59, 4.06, 47.67], [3.3, 6.73, 45.56], [9.23, 5.59, 45.46], [5.66, 3.05, 44.83], [0.93, 2.98, 44.8], [3.27, 4.47, 43.96], [6.91, 5.59, 44.0], [4.53, 8.17, 42.03], [0.88, 7.06, 42.07], [3.27, 0.4, 41.26], [3.27, 5.58, 41.26], [2.02, 2.99, 40.48], [5.66, 4.12, 40.43], [3.29, 6.71, 38.55], [9.18, 5.59, 38.52], [5.67, 2.99, 37.73], [0.89, 3.0, 37.73], [3.27, 4.47, 36.91], [6.91, 5.59, 36.95], [4.53, 8.17, 34.98], [0.88, 7.06, 35.02], [3.27, 0.4, 34.21], [3.27, 5.58, 34.2], [2.02, 2.99, 33.42], [5.66, 4.12, 33.38], [3.29, 6.71, 31.5], [9.18, 5.59, 31.46], [5.6, 3.0, 30.71], [0.97, 2.93, 30.82], [3.22, 4.49, 29.83], [6.9, 5.53, 29.87], [4.53, 8.1, 26.92], [0.92, 7.08, 27.86], [3.96, 0.42, 26.29], [2.66, 5.69, 26.13], [2.1, 3.01, 26.75], [5.29, 4.09, 26.35], [9.2, 2.94, 49.09], [5.56, 1.74, 49.25], [8.14, 5.47, 48.06], [7.91, 0.46, 48.14], [6.74, 8.14, 47.61], [0.82, 9.24, 47.67], [8.07, 1.55, 45.56], [4.46, 0.41, 45.46], [0.89, 8.23, 44.83], [5.71, 8.16, 44.8], [8.05, 9.65, 43.96], [2.14, 0.41, 44.0], [9.3, 2.99, 42.03], [5.65, 1.87, 42.07], [8.04, 5.58, 41.26], [8.04, 0.4, 41.26], [6.79, 8.18, 40.48], [0.89, 9.3, 40.43], [8.06, 1.53, 38.55], [4.4, 0.41, 38.52], [0.89, 8.18, 37.73], [5.66, 8.18, 37.73], [8.05, 9.65, 36.91], [2.14, 0.41, 36.95], [9.3, 2.99, 34.98], [5.65, 1.87, 35.02], [8.04, 5.58, 34.21], [8.04, 0.4, 34.2], [6.79, 8.18, 33.42], [0.89, 9.3, 33.38], [8.06, 1.53, 31.5], [4.4, 0.41, 31.46], [0.86, 8.19, 30.64], [5.75, 8.12, 30.82], [8.0, 9.74, 29.76], [2.14, 0.38, 29.88], [8.93, 2.84, 27.28], [5.78, 1.77, 27.95], [8.03, 5.35, 26.33], [8.05, 0.34, 26.36], [7.35, 8.01, 26.89], [1.28, 9.5, 26.2]], "largest_force_eV_per_A": 0.067}, "run_times": ["structure search with the learned potential PET-MAD and D3 (252 atoms): 581 s on 16 vCPUs (AMD EPYC).", "r²SCAN+rVV10 potentials and edges of a bulk crystal in our DFT code, 2 runs (4 to 12 atoms): 6 s each on 16 vCPUs (AMD EPYC, Intel Xeon).", "HSE06 band edges of a bulk crystal in our DFT code, 2 runs (4 to 12 atoms): 9 to 18 s each on 16 vCPUs (AMD EPYC, Intel Xeon).", "r²SCAN+rVV10 relaxation of a slab in our DFT code, 3 runs (84 to 252 atoms): 77 to 1,374 s each on 16 vCPUs (AMD EPYC, Intel Xeon).", "r²SCAN+rVV10 single point of a slab in our DFT code, 3 runs (84 to 252 atoms): 47 to 304 s each on 16 vCPUs (AMD EPYC, Intel Xeon)."]}